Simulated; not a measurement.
{"property": "local vibrational modes of a defect", "host": "zinc-blende CdTe", "formula": "CdTe", "defect": "As on a site of Te paired with P on a site of Te", "symbol": "As_Te–P_Te", "charge": "+1", "space_group_of_the_host": "F-43m", "series": ["Local modes of P on a site of Te paired with another defect, in zinc-blende CdTe", "Local modes of As_Te–P_Te in zinc-blende CdTe, by charge", "Local modes of As_Te–P_Te(+1) across hosts"], "method": "Every value is calculated by DFT, and not measured, in the plane-wave PAW program VASP 6.6.1, and is in the meta-GGA r²SCAN unless it's under another method's name. The cell has 64 sites, on the lattice of r²SCAN in our DFT code, with a shifted 2×2×2 k-mesh, a cutoff of 500 eV and the PAW files As_GW, Cd_GW, P_GW and Te_GW. Its charge has a uniform background, and its forces no correction for that. Each run began with a rough one in PBEsol, from neutral atoms, whose mismatch in charge can set off a BRMIX warning there. The form and spin that it starts from were the lowest at this charge in HSE06, in a search of many sites, shapes and spins in our DFT code, on an earlier build, in which this charge is stable for some Fermi levels. That leaves out states whose carrier spreads into the host's bands. Such a search misses a lower form in about 4% of cases. r²SCAN relaxed that start, and moved the light atom (P#1) by ±0.02 Å along three axes. The other force constants began as the perfect supercell's in r²SCAN, with guessed springs for new bonds. Those that a local mode needs were then calculated, by further moves along it, until at least 95% of it lay along calculated moves. That analysis is by our own code. To compare methods, r²SCAN, the screened hybrid HSE06 and the GGAs PBEsol and RPBE were each set to relax the defect in a cell of 64 sites with one k-point, and to move it there along the highest of those modes, up to three (only the highest of a degenerate set), allowing for a small change in their shape. All keep that one lattice. Each method's own would change its values. There is no dispersion term, spin–orbit coupling, temperature or zero-point expansion of the lattice.", "lab_check": "For modes of heavier atoms, r²SCAN passed a check against 45 measured lines in semiconductors, with none in an oxide. It found no mode for one. Its harmonic values of the rest were 2.0% off on average and 9% at worst, and its changes between defects in one host were 8% off, with the right sign in 269 of the 270 that were over 3%. HSE06 was about 2% off, and PBEsol and RPBE 3 to 4% too low. Over both H and heavier atoms, 45 isotope shifts were 4.6% off. Most of the measured lines were read in abstracts, reviews and tables, and no mode in a gap of the host's bands was among them.", "known_error": "No larger cell was tried in this host. In silicon, a cell of this size with this k-mesh mostly gave wavenumbers up to 3% lower than one of 216 sites, and another structure for H beside Pt or Ag. Harder PAW files at 950 eV changed 115 defects' modes by 0.5% on average and 7% at most. Moving every atom changed three defects' by at most 0.2%. A mode near a band's edge can count as local in one cell and not in another, and one can be missed if it's weakly localised, above all in a gap, or if it lies mostly on a displaced neighbour. Under 1,000 cm⁻¹ HSE06's values, which come from its forces, are now and then rough. ", "definitions": "A local mode here lies outside the perfect crystal's phonon bands (over 1% above their top, or in a gap and 2.5% clear of them), and has at least 30% of its kinetic energy on the light atoms and their neighbours. The defect's other atoms may have modes of their own, which are given apart, and only where they were calculated and lie over 2% above the bands. The point group is that of the atoms within about 3 Å of the defect, to 0.05 Å. Modes that it makes degenerate are given as one, at their mean, since the cell's shape and its k-points can split them, and can lower the point group too. Wavenumbers are harmonic unless they're called anharmonic, and are for each element's commonest isotope. Whether a mode shows in infrared absorption or Raman scattering isn't calculated. A light atom's force constants and own wavenumbers are with every other atom held, along its three principal axes, and aren't lines of a spectrum. Its quartiles are those of the wavenumbers among which its kinetic energy along that axis is shared once all atoms move. Inside the host's bands these are rough, since they rest mostly on the perfect crystal's force constants, and are no sharp lines. A small v is a vacancy.", "structure_in_r²SCAN": {"shape": "One As lies between the sites, with 1 P at 2.31 Å and 3 Cd at 2.68 to 2.93 Å. One P lies between the sites, with 1 As at 2.31 Å and 3 Cd at 2.56 to 2.59 Å. A 4-fold site of Te is empty, 1.30 Å from the As and 3.49 Å from the P. A 4-fold site of Te is empty, 3.54 Å from the As and 1.29 Å from the P. The two empty sites are 4.64 Å apart. Those two atoms are 2.31 Å apart.", "point_group": "Cs", "atoms_Å": {"P#1": "0.000 0.000 0.000", "As#2": "-0.104 -1.628 1.628", "Cd#3": "2.422 -0.585 0.585", "Cd#4": "-1.081 -0.887 -2.179", "Cd#5": "-1.082 2.178 0.887", "Cd#6": "2.474 -4.442 4.442", "Cd#7": "2.483 2.835 -2.835", "Cd#8": "-1.147 -0.655 3.898", "Cd#9": "-1.147 -3.898 0.655"}, "largest_force_left_eV/Å": 0.007}, "electrons_in_r²SCAN": {"net_spin_μB": 1, "moments_in_the_atoms'_spheres_μB": {"P#1": 0.08, "As#2": 0.26}, "least_gap_within_one_spin_at_the_k_point_eV": 0.77, "energies_of_other_net_spins_above_it_unrelaxed_with_64_sites_and_one_k_point_eV": {"3 μB": 1.83}}, "top_of_the_host's_phonon_bands_in_r²SCAN": "158 cm⁻¹, from the force constants of a perfect cell of 216 sites. Those lack the long-range field of the longest longitudinal optical waves, which may lie higher, or in a gap. Without that field a gap among the optical bands can also close, and a mode in it then isn't listed.", "local_modes": [{"r²SCAN_wavenumber_cm⁻¹": 360, "degeneracy": 1, "lies": "127% above the host's phonon bands", "motion": "It mainly stretches As#2–P#1.", "shares_of_its_kinetic_energy": {"P#1": 0.76, "As#2": 0.22}, "moves_for_a_longest_of_1": {"P#1": "-0.31 0.67 -0.67", "As#2": "-0.03 -0.24 0.24", "Cd#3": "0.07 -0.01 0.01"}, "changes_of_bonds_with_those_moves": {"P#1–As#2": 1.28, "P#1–Cd#3": 0.67, "P#1–Cd#4": -0.49, "P#1–Cd#5": -0.49}, "direction_of_P#1's_move": "17° from a ⟨111⟩ direction", "by_method_with_64_sites_and_one_k_point_cm⁻¹": {"r²SCAN": 367, "HSE06": 369, "PBEsol": 358, "RPBE": 352}, "methods'_range_as_%_of_their_mean": 4.9}, {"r²SCAN_wavenumber_cm⁻¹": 285, "degeneracy": 1, "lies": "80% above the host's phonon bands", "shares_of_its_kinetic_energy": {"P#1": 0.87, "Cd#4": 0.04, "Cd#5": 0.04, "As#2": 0.03}, "moves_for_a_longest_of_1": {"P#1": "0.00 0.71 0.71", "As#2": "0.00 -0.09 -0.09", "Cd#4": "-0.04 -0.05 -0.10", "Cd#5": "0.04 -0.10 -0.05"}, "changes_of_bonds_with_those_moves": {"P#1–Cd#4": 0.95, "P#1–Cd#5": -0.95}, "direction_of_P#1's_move": "0° from a ⟨110⟩ direction", "by_method_with_64_sites_and_one_k_point_cm⁻¹": {"r²SCAN": 288, "HSE06": 292, "PBEsol": 278, "RPBE": 283}, "methods'_range_as_%_of_their_mean": 5.0}, {"r²SCAN_wavenumber_cm⁻¹": 249, "degeneracy": 1, "lies": "58% above the host's phonon bands", "shares_of_its_kinetic_energy": {"P#1": 0.79, "Cd#3": 0.1, "As#2": 0.07}, "moves_for_a_longest_of_1": {"P#1": "-0.98 -0.15 0.15", "As#2": "-0.02 0.14 -0.14", "Cd#3": "0.18 -0.01 0.01", "Cd#4": "0.03 0.02 0.06", "Cd#5": "0.03 -0.06 -0.02"}, "changes_of_bonds_with_those_moves": {"P#1–As#2": -0.45, "P#1–Cd#3": 1.04, "P#1–Cd#4": -0.4, "P#1–Cd#5": -0.4}, "direction_of_P#1's_move": "12° from a ⟨100⟩ direction", "by_method_with_64_sites_and_one_k_point_cm⁻¹": {"r²SCAN": 258, "HSE06": 261, "PBEsol": 240, "RPBE": 250}, "methods'_range_as_%_of_their_mean": 8.3}, {"r²SCAN_wavenumber_cm⁻¹": 189, "degeneracy": 1, "lies": "20% above the host's phonon bands", "motion": "It's mostly a motion of other atoms, with under a tenth of its kinetic energy on P#1.", "shares_of_its_kinetic_energy": {"As#2": 0.69, "Cd#8": 0.11, "Cd#9": 0.11, "P#1": 0.02}, "moves_for_a_longest_of_1": {"P#1": "0.00 0.20 0.20", "As#2": "0.00 0.71 0.71", "Cd#4": "0.00 0.00 -0.09", "Cd#5": "0.00 -0.09 0.00", "Cd#8": "0.06 -0.11 -0.30", "Cd#9": "-0.06 -0.30 -0.11"}, "changes_of_bonds_with_those_moves": {"P#1–Cd#4": 0.31, "P#1–Cd#5": -0.31}}], "light_atoms_in_r²SCAN": [{"atom": "P#1", "neighbours_Å": {"As#2": 2.305, "Cd#3": 2.559, "Cd#4": 2.589, "Cd#5": 2.589}, "principal_axes": [{"axis": "-0.38 0.65 -0.65", "force_constant_eV/Å²": 11.6, "own_wavenumber_cm⁻¹": 319, "quartiles_cm⁻¹": [360, 360, 360]}, {"axis": "0.00 -0.71 -0.71", "force_constant_eV/Å²": 8.23, "own_wavenumber_cm⁻¹": 269, "quartiles_cm⁻¹": [280, 280, 280]}, {"axis": "0.92 0.27 -0.27", "force_constant_eV/Å²": 5.72, "own_wavenumber_cm⁻¹": 224, "quartiles_cm⁻¹": [250, 250, 250]}]}], "bonds_by_method_with_64_sites_and_one_k_point_Å": {"P#1–As#2": {"r²SCAN": 2.305, "HSE06": 2.297, "PBEsol": 2.311, "RPBE": 2.326}}, "host_crystal": {"primitive_cell_Å": ["3.2787 -3.2787 0.0000", "-3.2787 0.0000 -3.2787", "3.2787 3.2787 0.0000"], "supercell_matrices": {"64 sites": [[-2, -4, -2], [-2, 0, 2], [-2, 0, -2]]}}, "run_times": ["r²SCAN relaxation, force constants and local modes, in VASP, in the small cell, on a 2×2×2 k-mesh (64 atoms): 10,552 s on 32 vCPUs (Intel Xeon).", "r²SCAN relaxation and displacements, in VASP, in the small cell (64 atoms): 1,301 s on 32 vCPUs (AMD EPYC).", "HSE06 relaxation and displacements, in VASP, in the small cell (64 atoms): 8,819 s on 32 vCPUs (AMD EPYC).", "PBEsol relaxation and displacements, in VASP, in the small cell (64 atoms): 1,251 s on 32 vCPUs (Intel Xeon).", "RPBE relaxation and displacements, in VASP, in the small cell (64 atoms): 1,060 s on 32 vCPUs (AMD EPYC).", "r²SCAN single point at another spin, in VASP, in the small cell (64 atoms): 199 s on 32 vCPUs (AMD EPYC)."]}